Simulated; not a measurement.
{"formula": "Ti3Mn3SiAs2", "space_group": "P-62m", "property": "plasma frequency and Fermi velocity", "method": {"name": "r²SCAN", "program": "The DFT code and BoltzTraP2 26.3.1", "known_error": "In our tests on 28 metals, its plasma frequencies missed the measured ones by 13% in the median and were mostly too high, most of all in the magnets Fe and FeSn, at 1.7 and 2.6 times the measured."}, "notes": ["BoltzTraP2 interpolated the bands from 140 irreducible k-points. The sums over the Fermi surface are at 300 K, without spin–orbit coupling. The plasma frequency is Drude's, unscreened. All electrons are taken to have one mean free path λ, which isn't calculated. Correlations that make electrons heavier are left out.", "These are the figures of the magnetic order that is given, and can change much with that order.", "The remaining notes are on the crystal's structure and ground state.", "r²SCAN can give a metal moments that are too large, or that the real one lacks, and can choose the wrong order.", "r²SCAN's large moments on Mn made several metals' volumes over 5% too large in our tests."], "values": {"plasma_frequency_eV": 2.32, "rms_fermi_velocity_1e5_m_per_s": 2.6, "resistivity_times_mean_free_path_1e-16_ohm_m2": 24.8, "lowest_plasma_frequency_eV": 1.99, "highest_plasma_frequency_eV": 2.87, "resistivity_times_mean_free_path_along_best_axis_1e-16_ohm_m2": 16.8, "resistivity_times_mean_free_path_along_worst_axis_1e-16_ohm_m2": 32.5, "spin_polarisation_of_current_percent": -3}, "structure": {"cell": {"a": 6.48, "c": 3.635}, "sites": [["Ti", "3f", 0.4128, 0, 0], ["Mn", "3g", 0.7556, 0, 0.5], ["Si", "1a", 0, 0, 0], ["As", "2d", "1/3", "2/3", 0.5]], "relaxed_in": "r²SCAN", "starting_structure": "a guess, made by putting other elements into another crystal's structure, and relaxing or resizing it with learned potentials"}, "ground_state": {"method": "r²SCAN", "program": "dft", "energy_above_hull_meV_per_atom": 0, "magnetic_order": "ferrimagnetic"}, "notes_on_the_results": {"notes": ["The plasma frequency is 1.99 eV in the ab plane and 2.87 along c, with a root mean square of 2.32.", "The resistivity times λ is 32.5 × 10⁻¹⁶ Ω m² in the ab plane and 16.8 along c, with a harmonic mean of 24.8.", "The mean plasma frequency is 1.62 eV for the majority spin and 1.66 eV for the minority spin, which add in squares. In these sums the two spins have 0.19 and 0.26 states per eV and atom, with root-mean-square velocities of 2.80 and 2.44 × 10⁵ m/s. With one relaxation time, the current's spin polarisation is 3%, in favour of the minority spin."]}, "run_times": {"this_property": ["r²SCAN single point with band energies, 3 runs (9 atoms, 1,024 k-points, spin-polarised): from 24 s (bands at 140 k-points) to 45 s (bands at 320 k-points) on 16 vCPUs (AMD EPYC), summing to 94 s.", "BoltzTraP2, band interpolation and Boltzmann transport, 2 runs (9 atoms): 4 s (13 bands, 56 irreducible k-points) and 4 s (12 bands, 140 irreducible k-points) on 4 vCPUs (AMD EPYC).", "Together these used 26 vCPU-minutes."]}}